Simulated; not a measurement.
{"formula": "BaCaZnSb2", "space_group": "Cmc2_1", "property": "Seebeck coefficient against doping and temperature", "of": {"carriers": "holes"}, "method": {"name": "Boltzmann equation at a constant relaxation time, on r²SCAN's bands with spin–orbit coupling and without rVV10", "program": "The DFT code and BoltzTraP2 26.3.1", "known_error": "In our tests on 18 doped crystals with gaps under 1 eV in r²SCAN, it missed 76 measured coefficients by 24 μV/K in the median, and nine in ten by under 100. Our checks add no k-points between the lines that a note describes, so a value can occasionally be off by several times what they show, above all where many bands cross near an edge, as in a supercell."}, "notes": ["The undoped values hang on the gap, and the coefficient above all on the assumption that electrons and holes have the same relaxation time.", "Each mass is that of one parabolic band with as many holes and the same conductivity or Seebeck coefficient. Those are of the holes alone, and count the undoped crystal's own among them.", "The values without an axis are for grains of all orientations side by side.", "While one sign of carrier conducts, the coefficient depends on how the relaxation time changes with energy, and not on its length. The second set of values has scattering in proportion to the density of states, which in doped crystals missed measurements by more, nearly always falling short, and sometimes had the wrong sign.", "Doping only moves the Fermi level in the static crystal's bands, which is crude at 10²¹ per cm³. Phonon drag and polarons are left out, and whether the crystal can be so doped or so heated isn't calculated.", "The remaining notes are on the crystal's structure and ground state.", "With spin–orbit coupling a gap in r²SCAN+rVV10 is usually too narrow, so it needn't be nearer the real one than the gap without."], "caution": "Some of these results are doubtful; see the notes after them.", "structure": {"cell": {"a": 4.639, "b": 18.239, "c": 7.35}, "sites": [["Ba", "4a", 0, 0.2018, 0], ["Ca", "4a", 0, 0.0165, 0.2797], ["Zn", "4a", 0, 0.4121, 0.1242], ["Sb", "4a", 0, 0.1572, 0.5261], ["Sb", "4a", 0, 0.4409, 0.5009]], "relaxed_in": "r²SCAN+rVV10", "starting_structure": "a guess, made by putting other elements into another crystal's structure, and relaxing or resizing it with learned potentials"}, "values": {"net_doping_per_cm3": [1e+18, 1e+19, 1e+20, 1e+21], "seebeck_coefficient_microvolt_per_K": {"300 K": [357, 186, 76, 20], "600 K": [24, 239, 139, 40], "900 K": [-23, 84, 180, 61]}, "seebeck_coefficient_with_scattering_by_density_of_states_microvolt_per_K": {"300 K": [305, 130, 25, 5], "600 K": [-16, 156, 63, 10], "900 K": [-65, 6, 91, 15]}, "seebeck_coefficient_by_axis_microvolt_per_K": {"a": {"300 K": [350, 199, 82, 22], "600 K": [-139, 191, 146, 45], "900 K": [-147, -47, 178, 68]}, "b": {"300 K": [372, 198, 80, 20], "600 K": [131, 268, 136, 40], "900 K": [74, 163, 175, 60]}, "c": {"300 K": [356, 175, 71, 18], "600 K": [216, 262, 136, 37], "900 K": [159, 218, 182, 55]}}, "conductivity_over_relaxation_time_1e18_per_ohm_m_s": {"300 K": [0.087, 0.81, 6.4, 39], "600 K": [0.4, 0.78, 6.0, 38], "900 K": [1.4, 1.5, 5.6, 36]}, "conductivity_over_relaxation_time_by_axis_1e18_per_ohm_m_s": {"a": {"300 K": [0.072, 0.69, 6.5, 43], "600 K": [0.6, 0.8, 6.1, 42], "900 K": [2.4, 2.1, 5.8, 41]}, "b": {"300 K": [0.044, 0.42, 4.1, 19], "600 K": [0.18, 0.43, 3.6, 19], "900 K": [0.63, 0.73, 3.2, 18]}, "c": {"300 K": [0.14, 1.3, 8.8, 54], "600 K": [0.41, 1.1, 8.3, 53], "900 K": [1.3, 1.6, 7.7, 50]}}, "undoped_seebeck_coefficient_microvolt_per_K": {"300 K": -35, "600 K": -38, "900 K": -36}, "undoped_seebeck_coefficient_with_scattering_by_density_of_states_microvolt_per_K": {"300 K": null, "600 K": -62, "900 K": -73}, "undoped_seebeck_coefficient_by_axis_microvolt_per_K": {"a": {"300 K": -283, "600 K": -188, "900 K": -156}, "b": {"300 K": null, "600 K": 73, "900 K": 62}, "c": {"300 K": 280, "600 K": 176, "900 K": 150}}, "undoped_conductivity_over_relaxation_time_1e18_per_ohm_m_s": {"300 K": 0.019, "600 K": 0.4, "900 K": 1.4}, "undoped_conductivity_over_relaxation_time_by_axis_1e18_per_ohm_m_s": {"a": {"300 K": 0.029, "600 K": 0.66, "900 K": 2.4}, "b": {"300 K": 0.0078, "600 K": 0.17, "900 K": 0.62}, "c": {"300 K": 0.02, "600 K": 0.37, "900 K": 1.3}}, "undoped_carriers_of_each_sign_per_cm3": {"300 K": 1e+17, "600 K": 2.5e+18, "900 K": 1e+19}, "fermi_level_below_the_valence_band_top_eV": {"300 K": [-0.05, 0.02, 0.16, 0.48], "600 K": [-0.1, -0.03, 0.13, 0.47], "900 K": [-0.11, -0.08, 0.09, 0.45]}, "conductivity_mass_in_electron_masses": {"300 K": [0.33, 0.35, 0.44, 0.73], "600 K": [0.4, 0.41, 0.47, 0.75], "900 K": [0.47, 0.47, 0.51, 0.78]}, "seebeck_mass_in_electron_masses": {"300 K": [0.38, 0.39, 0.57, 0.66], "600 K": [0.48, 0.49, 0.59, 0.68], "900 K": [0.56, 0.57, 0.62, 0.69]}, "highest_power_factor_over_relaxation_time_1e10_W_per_m_K2_s": {"300 K": 3.8, "600 K": 12, "900 K": 21}, "doping_at_that_power_factor_per_cm3": {"300 K": 1e+20, "600 K": 2e+20, "900 K": 2e+20}, "seebeck_coefficient_at_that_power_factor_microvolt_per_K": {"300 K": 67, "600 K": 112, "900 K": 132}, "with_a_coefficient_of_at_least_100_microvolt_per_K": {"highest_power_factor_over_relaxation_time_1e10_W_per_m_K2_s": {"300 K": 3.4}, "doping_at_that_power_factor_per_cm3": {"300 K": 5e+19}, "seebeck_coefficient_at_that_power_factor_microvolt_per_K": {"300 K": 100}}, "gap_of_these_bands_eV": 0.22}, "ground_state": {"method": "r²SCAN+rVV10", "program": "dft", "energy_above_hull_meV_per_atom": 0, "magnetic_order": "none"}, "notes_on_the_results": {"notes": ["The undoped crystal's own electrons and holes change the coefficient by 10 μV/K or more up to 10¹⁸ per cm³ at 300 K, up to 10¹⁹ at 600 K and up to 10¹⁹ at 900 K, and the second set's often at heavier doping and lower temperature too. Those values, of which some even have their sign reversed, hang on the gap, and on giving electrons and holes the same relaxation time. r²SCAN usually makes a gap too narrow. HSE06 gives these bands a gap of 0.36 eV.", "The bands have a gap of 0.22 eV, against a gap of 0.37 eV without spin–orbit coupling.", "Within 0.3 eV of their top, the valence bands have maxima at Γ (one valley) and at Γ (one valley, 0.10 eV lower).", "The sums count the calculated bands' states within 1.2 eV of the band edges, with BoltzTraP2's limit on the Fermi function's argument (fd._FD_XMAX) set to 60. For the second set, our script finds the mean squared velocity at each energy in bins of 0.005 meV, on up to eight randomly shifted k-meshes.", "BoltzTraP2 interpolated the bands from 579 k-points that symmetry leaves distinct, and misses further points near the edges by about 1 meV. The crystal's lattice planes lie up to 9.1 Å apart, so each k-point near a band edge was put on a line of 16 across the zone, at right angles to those planes. As a check, the sums were repeated with lines of half as many, and with a Fourier series that is smoother from one line to the next, and on a coarser mesh of the interpolated bands, each time with other random shifts. That changes the given tables of Seebeck coefficients and conductivities by 5% or less, with a coefficient's size taken as at least 86 μV/K and at most 500. Any that it changes by over 5%, or doesn't give, is null, as is an axis's coefficient wherever its conductivity is. So is any mass or power factor that rests on one, or itself changes by over 10%, or whose best doping isn't settled.", "The highest power factor is sought among the dopings of 10¹⁷ to 10²¹ per cm³ that give the coefficient the carriers' own sign, and leave the Fermi level within 0.5 eV of the gap. At 300 K its coefficient is under 100 μV/K in size, so the carriers' own conduction of heat would leave a poor thermoelectric.", "The remaining notes are on the crystal's structure and ground state.", "In r²SCAN+rVV10, a gap as narrow as this crystal's is often half the real one, or less."]}, "run_times": {"this_property": ["r²SCAN single point, 2 runs (10 atoms): 13 s (36 k-points) and 26 s (120 k-points) on 4 vCPUs (AMD EPYC).", "r²SCAN single point with band energies (10 atoms, 120 k-points, bands at 102 k-points): 19 s on 16 vCPUs (AMD EPYC).", "r²SCAN single point with band energies (10 atoms, 120 k-points, bands at 18 k-points): 25 s on 4 vCPUs (AMD EPYC).", "r²SCAN+SOC single point with band energies, 4 runs (10 atoms, 60 k-points): from 27 s (bands at 34 k-points) to 40 s (bands at 81 k-points) on 16 vCPUs (AMD EPYC), summing to 2.3 min.", "r²SCAN+SOC single point with band energies, 2 runs (10 atoms, 60 k-points): 2.3 min (bands at 189 k-points) and 16 min (bands at 190 k-points) on 16 vCPUs (Intel Xeon).", "BoltzTraP2, band interpolation and Boltzmann transport, 4 runs (10 atoms, 14 bands): from 22 s to 39 s (both of those: 579 irreducible k-points) on 4 vCPUs (AMD EPYC), summing to 2.0 min.", "BoltzTraP2, band interpolation and search for valleys (10 atoms, 14 bands, 206 irreducible k-points): 8 s on 4 vCPUs (AMD EPYC).", "Together these used 5.7 vCPU-hours."]}}